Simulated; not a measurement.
{"series": "Thermal ALD from Rh(EtCp)(chd) and CH3OH", "what_changes": "the film or its face", "about": "These values are gathered from the members' own records, and the series may have further members that aren't given here. A pair of members is compared in the methods that have both. The methods disagree on it if two put it in opposite orders, each by more than any stated margin, and it's otherwise too close to tell if one is within that margin. Signs are counted likewise. A percentage is null where the mean size is within the margin. Agreement between methods doesn't show that they're right.", "quantities": [{"quantity": "the lowest temperature at which one dose of the precursor by itself leaves a C atom a nm² in broken ligands, in K", "methods_and_checks": ["Our own mean-field simulations of thermal ALD on one face of the film, every 25 °C from 50 to 650 °C, with rate constants from plane-wave DFT: rev-vdW-DF2's structures and vibrations, and each functional's single points. Doses are 10 Pa of the precursor for 2 s and 100 Pa of each co-reactant for 10 s. optB88-vdW is close kin to rev-vdW-DF2, and RPBE has no dispersion, which can give a molecule a false barrier to landing. The model has only the film's own surface and buries free carbon only where a quantity says so, so it can miss the decomposition that ends a real window. It assumes that by-products never return, so that an uphill cycle can run, that a dose of Si or B limits itself, and that just one layer of a compound film can react in a cycle, and mixes freely. It also assumes that H and a co-reactant's own species don't crowd the precursor's, though in DFT's layers they do. Many windows rest on that, so a note gives rev-vdW-DF2's value with shared crowding where it differs. Each cycle has its own list of steps, whose choice can change a carbon-bearing precursor's growth hundreds of times, and decide whether there is any. A full layer can jam, since a step's products need their whole size in it, which can give a false lack of growth. Growth can be very sensitive to those sizes: making one residue 7% smaller cut one cycle's a hundredfold, and giving fragments that differ only in H their own sizes, in place of one, moved some onsets by over 200 K, in several functionals alike. Growth counts as the film's where it's near its composition, the precursor doesn't go on depositing with its residues, and no one foreign solid stays favoured, with over one atom a nm² of its foreign elements on the face, through all the doses (in unlimited growth, the precursor's) of the last cycle, or of most of the last ones where they swing. One usually is after some dose, so a real film may be impure. Growth doesn't count as self-limited where a longer dose of the precursor, or of a co-reactant with Al or Zn, was found to raise the deposit steeply, to several layers. All four functionals put every checked deposition from a halide, a carbonyl or RuO4 too far uphill, by about half of its enthalpy's mean size, so a lack of growth, or etching, may be false even where they agree. This model missed our pass mark against published processes (70% of each outcome right, and temperatures within 50 K, better than guessing their median and 75% in order). So did an earlier version, whose cases guided its changes. It ran at its own doses, on flat faces, and is fitted to no case, but wasn't built blind to any. Growth counted, self-limited or not, at any temperature that the paper tried, unless one foreign solid stayed favoured. The figures are rev-vdW-DF2's. Its new cases are too few for a pass. Of 6 processes that grew the metal, it grew it in 3, but all of those are just old cases with one more dose. In 6 that grew an oxide or a nitride, it grew no metal, but nothing else either. For 7 precursors, its temperatures of decomposition were a mean 219 K from the published ones (42% of the absolute temperature; +162 K with its sign), or 120 K (23%; +40 K) if their carbon can become graphite, against 85 K for guessing their median. Many of the published ones are only upper bounds, and one is disputed. On the old cases, which are no test of the changes, it grew the metal in 19 of the 24 that did (RPBE in 4, and rev-vdW-DF2 in 2 if every adsorbate crowds every other), and wrongly in 3 of the 11 that didn't. It was off by 78 K (16%; +58 K) in 18 lowest reported temperatures of growth, against 47 K for guessing, and by 267 K (50%; +255 K) in 8 of decomposition, or 126 K (24%; +37 K) with graphite, against 86 K. Temperatures outside 50 to 650 °C count as those ends, and without graphite 9 of the 15 precursors didn't decompose below 650 °C. Most of the processes that grew the metal burn the ligands of Ru, Rh or Ir, and none confirms the model's growth from a chloride, or of a silicide or an aluminide. The model also missed our pass mark on published processes for Co, Cu, Ni, Pt, W and four nitrides, with no silicide or aluminide among them. They were listed beforehand, but the model was then changed after runs on closely related cycles, and a few weren't calculated. In rev-vdW-DF2 it grew the metal in 13 of 15 that did (7 if every adsorbate crowds every other, and 4 in RPBE), though two of those were only a Cu precursor's own decomposition. The count stayed at 13 until more of nitrogen's steps were added, which made it 14, but that came after these results had been seen, so the gain is no test. It grew the metal in just 2 of 12 more that had been set aside as poorer tests. It grew a conducting nitride in 2 of 10 that did, and only from 450 °C. Of 28 that gave an oxide, another nitride or nothing, it wrongly grew the conductor in 11 (4 with that crowding), and nothing in 14. With O₂ or O₃ as the only co-reactant, all 12 processes of Co, Cu, Ni and W really gave oxides, but it gave the metal in 7. It was off by a mean 122 K (23% of the absolute temperature; +89 K with its sign) in 11 lowest reported temperatures of growth, most of all on the nitrides, against 79 K for guessing their median. In 11 temperatures of decomposition, many only bounds and none on Cu or Ni, it was off by 264 K (51%; +264 K), or 135 K (26%; +84 K) with graphite, against 66 K. Those figures count as 650 °C the 2 that didn't grow below that, and the 7 that didn't decompose (1 with graphite)."], "members": [{"member": "Rh(100)", "note": "None up to 923 K in RPBE. Perhaps lower in rev-vdW-DF2, r²SCAN+rVV10 and optB88-vdW. The precursor's carbon has no sink in the model's main runs, so any that stays shuts the face, and limits the growth by assumption. A lack of deposition by the precursor alone, or a window's upper end, is therefore no sign that it's stable. In the other limit, if its carbon can also become graphite with no barrier, which may be too easy, the precursor alone first goes on depositing at 275 °C in rev-vdW-DF2. Only bare C atoms and chains become graphite, so any other fragments can jam the face, and delay that by over 100 K.", "rev-vdW-DF2": 323.0, "r²SCAN+rVV10": 323.0, "optB88-vdW": 323.0}, {"member": "Rh(111)", "note": "None up to 923 K in RPBE. Perhaps lower in rev-vdW-DF2, r²SCAN+rVV10 and optB88-vdW. The precursor's carbon has no sink in the model's main runs, so any that stays shuts the face, and limits the growth by assumption. A lack of deposition by the precursor alone, or a window's upper end, is therefore no sign that it's stable. In the other limit, if its carbon can also become graphite with no barrier, which may be too easy, the precursor alone first goes on depositing at 325 °C in rev-vdW-DF2. Only bare C atoms and chains become graphite, so any other fragments can jam the face, and delay that by over 100 K.", "rev-vdW-DF2": 323.0, "r²SCAN+rVV10": 323.0, "optB88-vdW": 323.0}, {"member": "Rh(211)", "note": "Perhaps lower in rev-vdW-DF2, r²SCAN+rVV10, optB88-vdW and RPBE. In the model all sites are alike, and each fragment and top has the best place that was found, so on this face every site can act as the step's edge, and the terraces have no paths of their own. As the precursor lands, a ligand already lets go of much of its hold on the metal, so its binding includes that, and its first barriers aren't those of the whole molecule. Whether a search finds such a form is partly chance, and can make similar precursors' binding differ by over 2 eV. The precursor's carbon has no sink in the model's main runs, so any that stays shuts the face, and limits the growth by assumption. A lack of deposition by the precursor alone, or a window's upper end, is therefore no sign that it's stable. In the other limit, if its carbon can also become graphite with no barrier, which may be too easy, the precursor alone first goes on depositing at 275 °C in rev-vdW-DF2. Only bare C atoms and chains become graphite, so any other fragments can jam the face, and delay that by over 100 K.", "rev-vdW-DF2": 323.0, "r²SCAN+rVV10": 323.0, "optB88-vdW": 323.0, "RPBE": 323.0}], "agreement": {"margin": 25.0, "all methods but RPBE": {"on_each_member's_sign": {"agree": 3, "disagree": 0}, "on_each_pair's_order": {"agree": 0, "disagree": 0, "too_close_to_tell": 3}}, "all methods": {"on_each_member's_sign": {"agree": 3, "disagree": 0}, "on_each_pair's_order": {"agree": 0, "disagree": 0, "too_close_to_tell": 3}}, "r²SCAN+rVV10 against rev-vdW-DF2": {"on_each_member's_sign": {"agree": 3, "disagree": 0}, "on_each_pair's_order": {"agree": 0, "disagree": 0, "too_close_to_tell": 3}, "mean_difference": 0.0, "mean_absolute_difference_as_percent_of_the_mean_size": 0.0, "mean_absolute_difference_in_changes_between_members_as_percent_of_their_mean_size": null}, "optB88-vdW against rev-vdW-DF2": {"on_each_member's_sign": {"agree": 3, "disagree": 0}, "on_each_pair's_order": {"agree": 0, "disagree": 0, "too_close_to_tell": 3}, "mean_difference": 0.0, "mean_absolute_difference_as_percent_of_the_mean_size": 0.0, "mean_absolute_difference_in_changes_between_members_as_percent_of_their_mean_size": null}}}, {"quantity": "the lowest temperature at which the precursor by itself goes on depositing if its carbon can also become graphite with no barrier, in K", "methods_and_checks": ["Our own mean-field simulations of thermal ALD on one face of the film, every 25 °C from 50 to 650 °C, with rate constants from plane-wave DFT: rev-vdW-DF2's structures and vibrations, and each functional's single points. Doses are 10 Pa of the precursor for 2 s and 100 Pa of each co-reactant for 10 s. optB88-vdW is close kin to rev-vdW-DF2, and RPBE has no dispersion, which can give a molecule a false barrier to landing. The model has only the film's own surface and buries free carbon only where a quantity says so, so it can miss the decomposition that ends a real window. It assumes that by-products never return, so that an uphill cycle can run, that a dose of Si or B limits itself, and that just one layer of a compound film can react in a cycle, and mixes freely. It also assumes that H and a co-reactant's own species don't crowd the precursor's, though in DFT's layers they do. Many windows rest on that, so a note gives rev-vdW-DF2's value with shared crowding where it differs. Each cycle has its own list of steps, whose choice can change a carbon-bearing precursor's growth hundreds of times, and decide whether there is any. A full layer can jam, since a step's products need their whole size in it, which can give a false lack of growth. Growth can be very sensitive to those sizes: making one residue 7% smaller cut one cycle's a hundredfold, and giving fragments that differ only in H their own sizes, in place of one, moved some onsets by over 200 K, in several functionals alike. Growth counts as the film's where it's near its composition, the precursor doesn't go on depositing with its residues, and no one foreign solid stays favoured, with over one atom a nm² of its foreign elements on the face, through all the doses (in unlimited growth, the precursor's) of the last cycle, or of most of the last ones where they swing. One usually is after some dose, so a real film may be impure. Growth doesn't count as self-limited where a longer dose of the precursor, or of a co-reactant with Al or Zn, was found to raise the deposit steeply, to several layers. All four functionals put every checked deposition from a halide, a carbonyl or RuO4 too far uphill, by about half of its enthalpy's mean size, so a lack of growth, or etching, may be false even where they agree. This model missed our pass mark against published processes (70% of each outcome right, and temperatures within 50 K, better than guessing their median and 75% in order). So did an earlier version, whose cases guided its changes. It ran at its own doses, on flat faces, and is fitted to no case, but wasn't built blind to any. Growth counted, self-limited or not, at any temperature that the paper tried, unless one foreign solid stayed favoured. The figures are rev-vdW-DF2's. Its new cases are too few for a pass. Of 6 processes that grew the metal, it grew it in 3, but all of those are just old cases with one more dose. In 6 that grew an oxide or a nitride, it grew no metal, but nothing else either. For 7 precursors, its temperatures of decomposition were a mean 219 K from the published ones (42% of the absolute temperature; +162 K with its sign), or 120 K (23%; +40 K) if their carbon can become graphite, against 85 K for guessing their median. Many of the published ones are only upper bounds, and one is disputed. On the old cases, which are no test of the changes, it grew the metal in 19 of the 24 that did (RPBE in 4, and rev-vdW-DF2 in 2 if every adsorbate crowds every other), and wrongly in 3 of the 11 that didn't. It was off by 78 K (16%; +58 K) in 18 lowest reported temperatures of growth, against 47 K for guessing, and by 267 K (50%; +255 K) in 8 of decomposition, or 126 K (24%; +37 K) with graphite, against 86 K. Temperatures outside 50 to 650 °C count as those ends, and without graphite 9 of the 15 precursors didn't decompose below 650 °C. Most of the processes that grew the metal burn the ligands of Ru, Rh or Ir, and none confirms the model's growth from a chloride, or of a silicide or an aluminide. The model also missed our pass mark on published processes for Co, Cu, Ni, Pt, W and four nitrides, with no silicide or aluminide among them. They were listed beforehand, but the model was then changed after runs on closely related cycles, and a few weren't calculated. In rev-vdW-DF2 it grew the metal in 13 of 15 that did (7 if every adsorbate crowds every other, and 4 in RPBE), though two of those were only a Cu precursor's own decomposition. The count stayed at 13 until more of nitrogen's steps were added, which made it 14, but that came after these results had been seen, so the gain is no test. It grew the metal in just 2 of 12 more that had been set aside as poorer tests. It grew a conducting nitride in 2 of 10 that did, and only from 450 °C. Of 28 that gave an oxide, another nitride or nothing, it wrongly grew the conductor in 11 (4 with that crowding), and nothing in 14. With O₂ or O₃ as the only co-reactant, all 12 processes of Co, Cu, Ni and W really gave oxides, but it gave the metal in 7. It was off by a mean 122 K (23% of the absolute temperature; +89 K with its sign) in 11 lowest reported temperatures of growth, most of all on the nitrides, against 79 K for guessing their median. In 11 temperatures of decomposition, many only bounds and none on Cu or Ni, it was off by 264 K (51%; +264 K), or 135 K (26%; +84 K) with graphite, against 66 K. Those figures count as 650 °C the 2 that didn't grow below that, and the 7 that didn't decompose (1 with graphite)."], "members": [{"member": "Rh(100)", "note": "No temperature can be given in RPBE. With shared crowding, 573 K. The precursor's carbon has no sink in the model's main runs, so any that stays shuts the face, and limits the growth by assumption. A lack of deposition by the precursor alone, or a window's upper end, is therefore no sign that it's stable. In the other limit, if its carbon can also become graphite with no barrier, which may be too easy, the precursor alone first goes on depositing at 275 °C in rev-vdW-DF2. Only bare C atoms and chains become graphite, so any other fragments can jam the face, and delay that by over 100 K.", "rev-vdW-DF2": 548.0, "r²SCAN+rVV10": 598.0, "optB88-vdW": 548.0}, {"member": "Rh(111)", "note": "No temperature can be given in RPBE. The precursor's carbon has no sink in the model's main runs, so any that stays shuts the face, and limits the growth by assumption. A lack of deposition by the precursor alone, or a window's upper end, is therefore no sign that it's stable. In the other limit, if its carbon can also become graphite with no barrier, which may be too easy, the precursor alone first goes on depositing at 325 °C in rev-vdW-DF2. Only bare C atoms and chains become graphite, so any other fragments can jam the face, and delay that by over 100 K.", "rev-vdW-DF2": 598.0, "r²SCAN+rVV10": 623.0, "optB88-vdW": 598.0}, {"member": "Rh(211)", "note": "Perhaps lower in RPBE. In the model all sites are alike, and each fragment and top has the best place that was found, so on this face every site can act as the step's edge, and the terraces have no paths of their own. As the precursor lands, a ligand already lets go of much of its hold on the metal, so its binding includes that, and its first barriers aren't those of the whole molecule. Whether a search finds such a form is partly chance, and can make similar precursors' binding differ by over 2 eV. The precursor's carbon has no sink in the model's main runs, so any that stays shuts the face, and limits the growth by assumption. A lack of deposition by the precursor alone, or a window's upper end, is therefore no sign that it's stable. In the other limit, if its carbon can also become graphite with no barrier, which may be too easy, the precursor alone first goes on depositing at 275 °C in rev-vdW-DF2. Only bare C atoms and chains become graphite, so any other fragments can jam the face, and delay that by over 100 K.", "rev-vdW-DF2": 548.0, "r²SCAN+rVV10": 573.0, "optB88-vdW": 548.0, "RPBE": 323.0}], "agreement": {"margin": 25.0, "all methods but RPBE": {"on_each_member's_sign": {"agree": 3, "disagree": 0}, "on_each_pair's_order": {"agree": 1, "disagree": 0, "too_close_to_tell": 2}}, "all methods": {"on_each_member's_sign": {"agree": 3, "disagree": 0}, "on_each_pair's_order": {"agree": 1, "disagree": 0, "too_close_to_tell": 2}}, "r²SCAN+rVV10 against rev-vdW-DF2": {"on_each_member's_sign": {"agree": 3, "disagree": 0}, "on_each_pair's_order": {"agree": 1, "disagree": 0, "too_close_to_tell": 2}, "mean_difference": 33.3, "mean_absolute_difference_as_percent_of_the_mean_size": 5.9, "mean_absolute_difference_in_changes_between_members_as_percent_of_their_mean_size": 50.0}, "optB88-vdW against rev-vdW-DF2": {"on_each_member's_sign": {"agree": 3, "disagree": 0}, "on_each_pair's_order": {"agree": 2, "disagree": 0, "too_close_to_tell": 1}, "mean_difference": 0.0, "mean_absolute_difference_as_percent_of_the_mean_size": 0.0, "mean_absolute_difference_in_changes_between_members_as_percent_of_their_mean_size": 0.0}}}, {"quantity": "the width of the film's window of self-limited growth up to 400 °C, in K (25 for each temperature in it)", "methods_and_checks": ["Our own mean-field simulations of thermal ALD on one face of the film, every 25 °C from 50 to 650 °C, with rate constants from plane-wave DFT: rev-vdW-DF2's structures and vibrations, and each functional's single points. Doses are 10 Pa of the precursor for 2 s and 100 Pa of each co-reactant for 10 s. optB88-vdW is close kin to rev-vdW-DF2, and RPBE has no dispersion, which can give a molecule a false barrier to landing. The model has only the film's own surface and buries free carbon only where a quantity says so, so it can miss the decomposition that ends a real window. It assumes that by-products never return, so that an uphill cycle can run, that a dose of Si or B limits itself, and that just one layer of a compound film can react in a cycle, and mixes freely. It also assumes that H and a co-reactant's own species don't crowd the precursor's, though in DFT's layers they do. Many windows rest on that, so a note gives rev-vdW-DF2's value with shared crowding where it differs. Each cycle has its own list of steps, whose choice can change a carbon-bearing precursor's growth hundreds of times, and decide whether there is any. A full layer can jam, since a step's products need their whole size in it, which can give a false lack of growth. Growth can be very sensitive to those sizes: making one residue 7% smaller cut one cycle's a hundredfold, and giving fragments that differ only in H their own sizes, in place of one, moved some onsets by over 200 K, in several functionals alike. Growth counts as the film's where it's near its composition, the precursor doesn't go on depositing with its residues, and no one foreign solid stays favoured, with over one atom a nm² of its foreign elements on the face, through all the doses (in unlimited growth, the precursor's) of the last cycle, or of most of the last ones where they swing. One usually is after some dose, so a real film may be impure. Growth doesn't count as self-limited where a longer dose of the precursor, or of a co-reactant with Al or Zn, was found to raise the deposit steeply, to several layers. All four functionals put every checked deposition from a halide, a carbonyl or RuO4 too far uphill, by about half of its enthalpy's mean size, so a lack of growth, or etching, may be false even where they agree. This model missed our pass mark against published processes (70% of each outcome right, and temperatures within 50 K, better than guessing their median and 75% in order). So did an earlier version, whose cases guided its changes. It ran at its own doses, on flat faces, and is fitted to no case, but wasn't built blind to any. Growth counted, self-limited or not, at any temperature that the paper tried, unless one foreign solid stayed favoured. The figures are rev-vdW-DF2's. Its new cases are too few for a pass. Of 6 processes that grew the metal, it grew it in 3, but all of those are just old cases with one more dose. In 6 that grew an oxide or a nitride, it grew no metal, but nothing else either. For 7 precursors, its temperatures of decomposition were a mean 219 K from the published ones (42% of the absolute temperature; +162 K with its sign), or 120 K (23%; +40 K) if their carbon can become graphite, against 85 K for guessing their median. Many of the published ones are only upper bounds, and one is disputed. On the old cases, which are no test of the changes, it grew the metal in 19 of the 24 that did (RPBE in 4, and rev-vdW-DF2 in 2 if every adsorbate crowds every other), and wrongly in 3 of the 11 that didn't. It was off by 78 K (16%; +58 K) in 18 lowest reported temperatures of growth, against 47 K for guessing, and by 267 K (50%; +255 K) in 8 of decomposition, or 126 K (24%; +37 K) with graphite, against 86 K. Temperatures outside 50 to 650 °C count as those ends, and without graphite 9 of the 15 precursors didn't decompose below 650 °C. Most of the processes that grew the metal burn the ligands of Ru, Rh or Ir, and none confirms the model's growth from a chloride, or of a silicide or an aluminide. The model also missed our pass mark on published processes for Co, Cu, Ni, Pt, W and four nitrides, with no silicide or aluminide among them. They were listed beforehand, but the model was then changed after runs on closely related cycles, and a few weren't calculated. In rev-vdW-DF2 it grew the metal in 13 of 15 that did (7 if every adsorbate crowds every other, and 4 in RPBE), though two of those were only a Cu precursor's own decomposition. The count stayed at 13 until more of nitrogen's steps were added, which made it 14, but that came after these results had been seen, so the gain is no test. It grew the metal in just 2 of 12 more that had been set aside as poorer tests. It grew a conducting nitride in 2 of 10 that did, and only from 450 °C. Of 28 that gave an oxide, another nitride or nothing, it wrongly grew the conductor in 11 (4 with that crowding), and nothing in 14. With O₂ or O₃ as the only co-reactant, all 12 processes of Co, Cu, Ni and W really gave oxides, but it gave the metal in 7. It was off by a mean 122 K (23% of the absolute temperature; +89 K with its sign) in 11 lowest reported temperatures of growth, most of all on the nitrides, against 79 K for guessing their median. In 11 temperatures of decomposition, many only bounds and none on Cu or Ni, it was off by 264 K (51%; +264 K), or 135 K (26%; +84 K) with graphite, against 66 K. Those figures count as 650 °C the 2 that didn't grow below that, and the 7 that didn't decompose (1 with graphite)."], "members": [{"member": "Rh(100)", "note": "The precursor's carbon has no sink in the model's main runs, so any that stays shuts the face, and limits the growth by assumption. A lack of deposition by the precursor alone, or a window's upper end, is therefore no sign that it's stable. In the other limit, if its carbon can also become graphite with no barrier, which may be too easy, the precursor alone first goes on depositing at 275 °C in rev-vdW-DF2. Only bare C atoms and chains become graphite, so any other fragments can jam the face, and delay that by over 100 K.", "rev-vdW-DF2": 0.0, "r²SCAN+rVV10": 0.0, "optB88-vdW": 0.0, "RPBE": 0.0}, {"member": "Rh(111)", "note": "The precursor's carbon has no sink in the model's main runs, so any that stays shuts the face, and limits the growth by assumption. A lack of deposition by the precursor alone, or a window's upper end, is therefore no sign that it's stable. In the other limit, if its carbon can also become graphite with no barrier, which may be too easy, the precursor alone first goes on depositing at 325 °C in rev-vdW-DF2. Only bare C atoms and chains become graphite, so any other fragments can jam the face, and delay that by over 100 K.", "rev-vdW-DF2": 0.0, "r²SCAN+rVV10": 0.0, "optB88-vdW": 0.0, "RPBE": 0.0}, {"member": "Rh(211)", "note": "In the model all sites are alike, and each fragment and top has the best place that was found, so on this face every site can act as the step's edge, and the terraces have no paths of their own. As the precursor lands, a ligand already lets go of much of its hold on the metal, so its binding includes that, and its first barriers aren't those of the whole molecule. Whether a search finds such a form is partly chance, and can make similar precursors' binding differ by over 2 eV. The precursor's carbon has no sink in the model's main runs, so any that stays shuts the face, and limits the growth by assumption. A lack of deposition by the precursor alone, or a window's upper end, is therefore no sign that it's stable. In the other limit, if its carbon can also become graphite with no barrier, which may be too easy, the precursor alone first goes on depositing at 275 °C in rev-vdW-DF2. Only bare C atoms and chains become graphite, so any other fragments can jam the face, and delay that by over 100 K. Growth counts as self-limited at 425 to 650 °C in RPBE, though it's unlimited at a lower temperature. Only thresholds tell the two apart, so it may still rise in step with the dose. ", "rev-vdW-DF2": 0.0, "r²SCAN+rVV10": 0.0, "optB88-vdW": 0.0, "RPBE": 0.0}], "agreement": {"margin": 25.0, "all methods but RPBE": {"on_each_member's_sign": {"agree": 0, "disagree": 0, "too_close_to_tell": 3}, "on_each_pair's_order": {"agree": 0, "disagree": 0, "too_close_to_tell": 3}}, "all methods": {"on_each_member's_sign": {"agree": 0, "disagree": 0, "too_close_to_tell": 3}, "on_each_pair's_order": {"agree": 0, "disagree": 0, "too_close_to_tell": 3}}, "r²SCAN+rVV10 against rev-vdW-DF2": {"on_each_member's_sign": {"agree": 0, "disagree": 0, "too_close_to_tell": 3}, "on_each_pair's_order": {"agree": 0, "disagree": 0, "too_close_to_tell": 3}, "mean_difference": 0.0, "mean_absolute_difference_as_percent_of_the_mean_size": null, "mean_absolute_difference_in_changes_between_members_as_percent_of_their_mean_size": null}, "optB88-vdW against rev-vdW-DF2": {"on_each_member's_sign": {"agree": 0, "disagree": 0, "too_close_to_tell": 3}, "on_each_pair's_order": {"agree": 0, "disagree": 0, "too_close_to_tell": 3}, "mean_difference": 0.0, "mean_absolute_difference_as_percent_of_the_mean_size": null, "mean_absolute_difference_in_changes_between_members_as_percent_of_their_mean_size": null}, "RPBE against rev-vdW-DF2": {"on_each_member's_sign": {"agree": 0, "disagree": 0, "too_close_to_tell": 3}, "on_each_pair's_order": {"agree": 0, "disagree": 0, "too_close_to_tell": 3}, "mean_difference": 0.0, "mean_absolute_difference_as_percent_of_the_mean_size": null, "mean_absolute_difference_in_changes_between_members_as_percent_of_their_mean_size": null}}}]}